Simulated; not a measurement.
{"title": "Ordered monolayers of R–COOH (R = octyl) on bare hexagonal La₂O₃(0001)", "method": "Plane-wave PAW DFT in VASP 6.6.1, at 0 K with no vibrations. rev-vdW-DF2 relaxed the structures, and r²SCAN+rVV10, optB88-vdW and BEEF-vdW are single points on those. The three vdW-DFs use VASP's recommended PAW datasets at 500 eV, and r²SCAN+rVV10 harder ones at 600 eV. The single points have real-space projectors, a dipole correction and on a metal a finer mesh of k-points than the relaxations. Smearing is Gaussian, of 0.15 eV on a metal and otherwise 0.03, and energies are extrapolated to none. At each density, rigid molecules with extended chains were packed from random starts, the learned potential PET-MAD-S with D3 relaxed and varied the best of those, and DFT relaxed the lowest few. The free molecule is the lowest of up to four conformers, with its chain extended. A second search on the potential began from the lowest arrangements of the heads and their protons that it had found with ethyl tails.", "known_errors": "This kind of calculation missed our marks against measured monolayers, each of which was compared at its measured density, or else at the one with the lowest energy per molecule. For 33 layers the change of work function was off by 0.5 to 0.6 eV (69 to 87%, by the functional), mostly too negative, which is about as poor as guessing one value. Only 8 of those were measured from a clean face, and there rev-vdW-DF2 was off by 0.4 eV (56%). The tilts of 22 were off by 23° (109%), mostly too large. The thicknesses of 13 were off by 18%, and the densities of 18 by 19%, both mostly too small. The energies are unchecked. A second, harder search of 55 random layers found a packing over 0.1 eV lower for 3 of them, by up to 0.3 eV (16%). It moved their changes of work function, which depend strongly on the packing, by about 0.14 eV (12%) on average, and by up to 1.6 eV. Finer k-points moved 16 layers' energies by at most 0.02 eV (0.3% on average). The layer is a perfect crystal with at most three molecules in its cell, on a flat face. So small a cell can space the heads unevenly, which overstates a layer's crowding. A real layer has disordered chains, domains and pinholes, and may rebuild the face, as thiolates do on Cu, Ag and Au by binding adatoms. The search started from the stated form of the head, with acidic protons free to move, so another form may be lower. No barrier to forming the layer, or to its falling apart, was calculated. The energies leave out the entropy that a gas loses on binding, and any solvent, so they don't by themselves say which density forms. ", "face": {"name": "bare hexagonal La₂O₃(0001)", "made": "The slab was cut from the bulk crystal, with 2 layers of five planes, of which the lowest is held. Its back is bare and relaxed. It keeps the lattice constants of r²SCAN+rVV10, and was relaxed again in each layer's own cell."}, "molecule": {"formula": "C₉H₁₈O₂", "smiles": "OC(=O)CCCCCCCC", "R": "octyl"}, "equation": "R–COOH → RCOO* + H*", "notation": "* marks what is on the face, and a negative energy is downhill from the clean face and the gas. The H* is on one of the face's anions. A tilt is from the face's normal, and the thickness runs from the clean face's highest atom to each molecule's highest, both other than H, and is averaged over the cell's molecules. The change of work function is that of the vacuum level over the face, against that under the slab. It leaves out band bending.", "layers": [{"molecules_per_nm²": 4.99, "area_per_molecule_Å²": 20.0, "molecules_in_the_cell": 2, "k_points": "3×3", "energy_of_the_equation_per_molecule_eV": {"rev-vdW-DF2": -2.21, "r²SCAN+rVV10": -2.5, "optB88-vdW": -2.54}, "energy_per_area_in_rev-vdW-DF2_eV_per_nm²": -11.0, "gauche_bonds_within_the_cell's_tails": 0, "each_molecule's_bonds_to_the_face_Å": ["O–La 2.64, O–La 2.64, O–La 2.66, O–La 2.90", "O–La 2.49, O–La 2.60, O–La 2.74, O–La 2.91"], "packings_relaxed_with_the_potential": 474, "DFT's_other_packings_above_it_eV_per_molecule": [0.01, 0.05], "notes_on_the_results": {"doubts": ["One of the face's O has moved by 1.1 Å under the layer, and the values include that change of the face."]}}, {"molecules_per_nm²": 3.74, "area_per_molecule_Å²": 26.7, "molecules_in_the_cell": 2, "k_points": "3×3", "energy_of_the_equation_per_molecule_eV": {"rev-vdW-DF2": -2.49, "r²SCAN+rVV10": -2.77, "optB88-vdW": -2.89}, "energy_per_area_in_rev-vdW-DF2_eV_per_nm²": -9.3, "gauche_bonds_within_the_cell's_tails": 0, "each_molecule's_bonds_to_the_face_Å": ["O–La 2.61, O–La 2.72, O–La 2.74", "O–La 2.65, O–La 2.69, O–La 2.84, O–La 3.18"], "packings_relaxed_with_the_potential": 474, "DFT's_other_packings_above_it_eV_per_molecule": [0.0, 0.11], "notes_on_the_results": {"doubts": ["One of the face's O has moved by 1.1 Å under the layer, and the values include that change of the face."]}}, {"molecules_per_nm²": 2.99, "area_per_molecule_Å²": 33.4, "molecules_in_the_cell": 2, "k_points": "2×3", "energy_of_the_equation_per_molecule_eV": {"rev-vdW-DF2": -2.38, "r²SCAN+rVV10": -2.61, "optB88-vdW": -2.76}, "energy_per_area_in_rev-vdW-DF2_eV_per_nm²": -7.1, "gauche_bonds_within_the_cell's_tails": 0, "each_molecule's_bonds_to_the_face_Å": ["O–La 2.66, O–La 2.68, O–La 2.88, O–La 2.96", "O–La 2.71, O–La 2.72, O–La 2.78, O–La 2.80"], "packings_relaxed_with_the_potential": 413, "DFT's_other_packings_above_it_eV_per_molecule": [0.01, 0.05], "notes_on_the_results": {"doubts": ["One of the face's O has moved by 1.1 Å under the layer, and the values include that change of the face."]}}], "between_the_densities": {"molecules_per_nm²_with_the_lowest_energy_per_molecule": {"rev-vdW-DF2": 3.74, "r²SCAN+rVV10": 3.74, "optB88-vdW": 3.74, "BEEF-vdW": 2.99}, "one_density_is_within_0.05_eV_of_the_lowest_in_every_method": false, "energy_of_each_added_molecule_eV": {"from 2.99 to 3.74 per nm²": {"rev-vdW-DF2": -2.9, "r²SCAN+rVV10": -3.4, "optB88-vdW": -3.4, "BEEF-vdW": -1.7}}, "note": "An added molecule's energy is a small difference between two layers, which magnifies their errors several times."}, "structure_of_one_layer": {"molecules_per_nm²": 4.99, "cell_Å": [[-5.893, -3.402, 0.0], [0.0, -6.805, 0.0], [0.0, 0.0, 42.0]], "atoms_Å": ["O -1.97 -5.67 1.00 held", "La -3.93 -4.54 1.60 held", "O -3.93 -6.80 3.11 held", "La -1.97 -5.67 4.59 held", "O -3.93 -4.54 5.24 held", "O -2.04 -5.69 7.04", "La -3.94 -4.54 7.72", "O -4.26 -6.98 9.36", "La -2.11 -5.93 10.87", "O -3.70 -4.28 10.28", "O -0.00 -2.27 1.00 held", "La -1.97 -1.14 1.60 held", "O -1.97 -3.40 3.11 held", "La -0.00 -2.27 4.59 held", "O -1.97 -1.14 5.24 held", "O 0.01 -2.20 7.04", "La -1.97 -1.13 7.72", "O -1.60 -3.35 9.01", "La 0.07 -2.10 10.70", "O -2.13 -1.41 10.92", "O -3.93 -2.27 1.00 held", "La -0.00 -4.54 1.60 held", "O -0.00 -6.80 3.11 held", "La -3.93 -2.27 4.59 held", "O -0.00 -4.54 5.24 held", "O -3.89 -2.31 7.06", "La 0.02 -4.57 7.69", "O -0.27 0.24 9.32", "La -4.26 -2.11 11.00", "O -0.48 -4.30 11.65", "O -2.36 -5.43 13.45", "C -3.40 -6.13 13.56", "O -4.12 -6.44 12.51", "C -3.82 -6.71 14.89", "C -3.32 -5.95 16.12", "C -3.74 -6.65 17.41", "C -3.31 -5.92 18.68", "C -3.74 -6.65 19.96", "C -3.34 -5.94 21.26", "C -3.79 -6.72 22.50", "C -3.41 -6.06 23.82", "H -4.91 -6.83 14.90", "H -3.43 -7.75 14.89", "H -2.23 -5.85 16.07", "H -3.71 -4.92 16.11", "H -3.32 -7.68 17.42", "H -4.84 -6.79 17.42", "H -3.73 -4.90 18.68", "H -2.22 -5.78 18.68", "H -4.84 -6.79 19.94", "H -3.31 -7.67 19.95", "H -2.24 -5.80 21.28", "H -3.76 -4.93 21.27", "H -4.89 -6.86 22.45", "H -3.37 -7.74 22.45", "H -3.85 -5.06 23.92", "H -2.32 -5.96 23.92", "H -3.77 -6.66 24.68", "O -5.89 -3.75 12.46", "C -5.33 -3.36 13.57", "O -4.33 -2.60 13.55", "C -5.94 -3.84 14.86", "C -5.53 -3.06 16.10", "C -5.97 -3.74 17.40", "C -5.55 -2.99 18.66", "C -5.97 -3.70 19.95", "C -5.54 -2.95 21.21", "C -5.95 -3.66 22.51", "C -5.52 -2.91 23.76", "H -7.03 -3.84 14.73", "H -5.66 -4.90 14.97", "H -4.43 -2.93 16.11", "H -5.95 -2.03 16.05", "H -5.56 -4.76 17.43", "H -7.07 -3.87 17.39", "H -5.98 -1.96 18.64", "H -4.45 -2.84 18.65", "H -7.06 -3.84 19.95", "H -5.54 -4.71 19.96", "H -4.44 -2.81 21.20", "H -5.97 -1.93 21.20", "H -7.04 -3.81 22.51", "H -5.53 -4.68 22.51", "H -5.96 -1.90 23.80", "H -4.42 -2.79 23.80", "H -5.82 -3.44 24.68", "H -2.34 -3.54 9.66", "H -0.59 -4.26 12.62"]}, "run_times": ["rev-vdW-DF2 relaxation of a molecule in VASP, with the learned potential PET-MAD-S choosing the steps, 2 runs (29 atoms): 282 to 550 s each on 32 vCPUs (AMD EPYC, Intel Xeon).", "single points of a molecule in VASP, in rev-vdW-DF2, optB88-vdW, BEEF-vdW (29 atoms): 417 s on 32 vCPUs (AMD EPYC).", "single points of a molecule in VASP, in r²SCAN+rVV10 (29 atoms): 352 s on 32 vCPUs (AMD EPYC).", "search over packings with the learned potential PET-MAD-S and D3, 21 runs (52 to 108 atoms): 438 to 1,505 s each on 32 vCPUs (AMD EPYC, Intel Xeon).", "rev-vdW-DF2 relaxation in VASP, with the learned potential PET-MAD-S choosing the steps, 9 runs (88 to 108 atoms): 669 to 3,309 s each on 32 vCPUs (AMD EPYC, Intel Xeon).", "rev-vdW-DF2 relaxation in VASP, with the learned potential PET-MAD-S choosing the steps, 7 runs (30 to 50 atoms): 611 to 3,767 s each on 16 vCPUs (AMD EPYC, Intel Xeon).", "single points in VASP, in rev-vdW-DF2, optB88-vdW, BEEF-vdW, 3 runs (88 to 108 atoms): 1,115 to 1,333 s each on 32 vCPUs (AMD EPYC, Intel Xeon).", "single points in VASP, in r²SCAN+rVV10, 6 runs (30 to 108 atoms): 1,063 to 3,503 s each on 32 vCPUs (AMD EPYC).", "single points in VASP, in rev-vdW-DF2, with spin, 3 runs (88 to 108 atoms): 1,191 to 1,377 s each on 32 vCPUs (AMD EPYC).", "single points in VASP, in rev-vdW-DF2, optB88-vdW, BEEF-vdW, 3 runs (30 to 50 atoms): 1,210 to 2,765 s each on 16 vCPUs (AMD EPYC, Intel Xeon)."]}